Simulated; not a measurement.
{"material": "P4/mmm TiAl(101) on Pnnm OsSb₂(010)", "family": "metals on semiconductors and insulators", "design": {"substrate": "OsSb2", "film": "TiAl", "fit": 1}, "method": "One abrupt interface between two stoichiometric slabs in vacuum, at 0 K, with the film strained to the substrate. Indices are on the axes of each space group's standard setting. Each crystal was relaxed beforehand in r²SCAN+rVV10 in VASP. The learned potential PET-MAD ranked its faces and endings, and with D3 chose the arrangement, and but for magnetic metals and some other magnets set the film's thinning and inner displacements and each slab's far face, which DFT holds as they are. r²SCAN+rVV10 in our DFT code (PAW, 480 eV, dipole correction) relaxed up to 6 Å on each side of the interface, and the same atoms of each slab alone, for up to three pairs of endings. The values are those of the pair with the highest work of separation less the cost of its two cuts, which is the potential's less what the bare slabs gain in DFT. Band edges are those of the unstrained bulk crystals in HSE06, plus any spin–orbit shift from r²SCAN in VASP, lined up by the atoms' potentials in each slab's middle, and followed to the interface along any field there.", "check_against_measurements": {"summary": "The barriers were compared with published measurements on 249 pairs, whatever face was measured and with a pair's two barriers related by its measured gap, and were 0.45 eV off for electrons and 0.53 for holes (root mean square), with the largest misses on wide gaps. Their differences between two substrates under one metal beat predicting none, though for electrons only narrowly without the gaps of over 5 eV, but those between two metals on one substrate didn't: they were 0.44 eV off against 0.38, though 70% of those measured at 0.2 eV or more had the right sign. The works were compared with those of 62 pairs, mostly from liquid drops on ceramics or glass and then raised by 28% (the median by which the solid metals' calculated surface energies exceed their liquids' measured surface tensions), and were 0.76 J/m² too high on average, most of all on nitrides, SiC and diamond, and their differences were worse than predicting none (1.04 against 0.54 J/m²). The dipole is unchecked. Where two metals' barriers were calculated to differ by 0.65 eV or more, the measured difference was typically a third of that, so a ranking of metals is the calculation's, and may not hold in real contacts. The 25 electron barriers that were calculated at 0.6 eV or less, with 1.5 eV or more for holes, were 0.5 eV too low on average. About a fifth of the library was added after this comparison: most of its magnets, ordered alloys and semimetals, every crystal of over 24 atoms, and those with Pr, Nd or a noble gas. Eleven electron barriers with those metals, seven of them Cr's, were then 0.77 eV off, or 0.43 without Cr on BN, which was 2.2 eV too low. Three more were stopped unfinished.", "properties": {"electron barrier": {"bar": "missed, with an error in a change of substrate of 0.63 eV, against a bar of 0.40 and 1.31 for predicting no change", "least_change_taken_as_resolved": "0.65 eV"}, "hole barrier": {"bar": "missed, with an error in a change of substrate of 0.80 eV, against a bar of 0.40 and 1.71 for predicting no change", "least_change_taken_as_resolved": "0.8 eV"}}, "failed": {"a barrier's change between two metals on one substrate": "an error of 0.44 eV, against a bar of 0.40 and 0.38 for predicting no change", "work of separation": "an error in a change of 1.04 J/m², against a bar of 0.45 and 0.54 for predicting no change"}}, "known_limit": "Against measurements of liquid metals on crystals with a gap, this method's works of separation did worse than predicting no change. They are those of ideal, clean faces, and can be many times the measured ones, above all on diamond, SiC and nitrides.", "warnings": ["Nothing tests how far the two crystals would react in time, or whether this interface could be grown. Other faces, endings or oxygen contents can give very different values."], "caution": "Some of these results are doubtful; see the notes after them.", "substrate": {"formula": "OsSb2", "space_group": "Pnnm", "lattice_lengths_A": [5.95, 6.703, 3.226], "face": "(010)", "cells_in_the_ending": 1, "outer_planes_before_relaxing": "Sb, Os at 0.9 Å, Sb at 1.9 Å", "on_the_relaxed_bare_face": "each element's outermost atom lies at a depth of 0.0 Å for Sb and 1.2 Å for Os", "hse06_gap_eV": 0.88, "r2scan_rvv10_gap_without_spin_orbit_coupling_eV": 0.51, "spin_orbit_coupling_included": true, "bare_ionisation_energy_eV": 5.5, "bare_electron_affinity_eV": 4.62}, "film": {"formula": "TiAl", "space_group": "P4/mmm", "lattice_lengths_A": [2.806, 2.806, 4.061], "face": "(101)", "cells_in_the_ending": 1, "outer_planes_before_relaxing": "TiAl, TiAl at 2.3 Å", "on_the_relaxed_bare_face": "each element's outermost atom lies at a depth of 0.0 Å for Al and 0.1 Å for Ti", "note": "The lattice lengths are the unstrained crystal's, and the bare levels the strained film's.", "bare_work_function_eV": 4.35}, "fit": "4 cells of TiAl(101) on 3 of OsSb₂(010), with [1-1-1] along [100], in 57.6 Å² and 103 atoms; the film is strained by +4.9% and −0.9% in the plane and −0.6% along its normal", "values": {"electron_barrier_eV": -0.03, "hole_barrier_eV": 0.92, "work_of_separation_J_per_m2": 2.37, "shortest_distance_across_A": 2.58, "interface_dipole_eV": -0.24}, "standard_errors": {"electron_barrier_eV": 0.2, "hole_barrier_eV": 0.2, "interface_dipole_eV": 0.2}, "definitions": {"electron_barrier_eV": "The substrate's conduction edge less the Fermi level.", "hole_barrier_eV": "The Fermi level less the substrate's valence edge.", "work_of_separation_J_per_m2": "The energy to part the interface into two relaxed slabs, with the film still strained.", "shortest_distance_across_A": "The shortest distance between an atom of the substrate and one of the film.", "interface_dipole_eV": "How far joining raises the film's levels against the substrate's, from where a common vacuum level puts them.", "standard_errors": "Rough allowances for tied endings, a field in a slab, charge in r²SCAN's bands or a semimetal's gap on the k-mesh. They aren't statistical, and leave out the method's own error."}, "search": ["the learned potential PET-MAD, with D3's dispersion, relaxed 32 placings, and has a work of separation of 2.58 J/m² for this one", "OsSb₂ ends, before relaxing and in one cell of its face, in Sb, Os at 0.9 Å, Sb at 1.9 Å", "TiAl ends, before relaxing and in one cell of its face, in TiAl, TiAl at 2.3 Å", "TiAl's (101) is (111) on the fcc-like axes that are often used for it"], "other_endings": [], "bonding": "shortest distance across 2.58 Å (Al–Sb, the film's atom first); contacts within 1.17 times their covalent radii and 0.7 Å of both atoms' shortest: Al–Sb 3.5 per nm² at 2.58–2.62 Å, Al–Os 5.2 per nm² at 2.66–2.97 Å, Ti–Sb 10.4 per nm² at 2.69–2.95 Å, Ti–Os 6.9 per nm² at 2.73–3.26 Å", "structure": {"cell_A": [[0.0, 5.95, 0.0], [-9.677, 0.0, 0.0], [0.0, 0.0, 48.0]], "symbols": "Sb Os Sb Sb Os Sb Sb Os Sb Sb Os Sb Sb Os Sb Sb Os Sb Sb Os Sb Sb Os Sb Sb Os Sb Sb Os Sb Sb Os Sb Sb Os Sb Sb Os Sb Sb Os Sb Sb Os Sb Sb Os Sb Sb Os Sb Sb Os Sb Sb Os Sb Sb Os Sb Sb Os Sb Ti Al Ti Al Ti Al Ti Al Ti Al Ti Al Ti Al Ti Al Ti Al Ti Al Ti Al Ti Al Ti Al Ti Al Ti Al Ti Al Ti Al Ti Al Ti Al Ti Al", "substrate_atoms": 63, "positions_from_the_learned_potential_A": [[-4.84, 4.15, 7.45], [-6.45, 5.86, 8.68], [-4.84, 1.9, 9.4], [-6.45, 4.85, 10.98], [-4.84, 2.96, 11.88], [-6.45, 1.08, 12.83], [-4.84, 4.05, 14.29], [-6.45, 0.0, 15.24], [-4.84, 1.9, 16.19], [-6.45, 4.87, 17.64], [-4.84, 2.98, 18.59], [-6.45, 1.08, 19.54], [-4.84, 4.05, 20.99], [-6.45, 0.0, 21.94], [-4.84, 1.9, 22.89], [-6.45, 4.87, 24.34], [-4.84, 3.0, 25.36], [-6.46, 1.08, 26.26], [-4.85, 4.23, 27.84], [-6.71, 5.93, 28.94], [-4.81, 1.73, 29.27], [-1.62, 4.15, 7.45], [-3.23, 5.86, 8.68], [-1.61, 1.9, 9.4], [-3.23, 4.85, 10.98], [-1.62, 2.96, 11.88], [-3.23, 1.08, 12.83], [-1.61, 4.05, 14.29], [-3.23, 0.0, 15.24], [-1.61, 1.9, 16.19], [-3.23, 4.87, 17.64], [-1.61, 2.98, 18.59], [-3.23, 1.08, 19.54], [-1.61, 4.05, 20.99], [-3.23, 0.0, 21.94], [-1.61, 1.9, 22.89], [-3.23, 4.87, 24.34], [-1.61, 2.99, 25.27], [-3.22, 1.06, 26.26], [-1.56, 4.19, 27.56], [-3.01, 5.84, 28.87], [-1.61, 2.05, 29.24], [-8.07, 4.15, 7.45], [-0.0, 5.86, 8.68], [-8.07, 1.9, 9.4], [-0.0, 4.85, 10.98], [-8.07, 2.96, 11.88], [0.0, 1.08, 12.83], [-8.06, 4.05, 14.29], [0.0, 0.0, 15.24], [-8.06, 1.9, 16.19], [0.0, 4.87, 17.64], [-8.06, 2.98, 18.59], [0.0, 1.08, 19.54], [-8.06, 4.05, 20.99], [0.0, 0.0, 21.94], [-8.06, 1.9, 22.89], [0.0, 4.87, 24.34], [-8.06, 2.99, 25.28], [-0.0, 1.09, 26.21], [-8.08, 4.24, 27.54], [-9.66, 0.02, 28.7], [-8.18, 2.12, 29.27], [-5.6, 1.06, 40.45], [-8.03, 2.51, 40.55], [-7.34, 4.05, 38.2], [-7.33, 1.08, 38.22], [-6.63, 2.6, 35.93], [-6.63, 5.57, 35.93], [-5.87, 1.12, 33.7], [-8.28, 2.65, 33.66], [-7.67, 4.19, 31.15], [-7.49, 1.06, 31.53], [-8.02, 5.53, 40.45], [-0.78, 1.02, 40.55], [-0.09, 2.57, 38.2], [-0.08, 5.55, 38.22], [-9.05, 1.11, 35.93], [-9.05, 4.09, 35.93], [-8.36, 5.6, 33.61], [-1.1, 1.11, 33.66], [-0.28, 2.56, 31.51], [-0.39, 5.58, 31.29], [-0.76, 4.04, 40.45], [-3.2, 5.48, 40.55], [-2.51, 1.08, 38.2], [-2.49, 4.06, 38.22], [-1.79, 5.57, 35.93], [-1.79, 2.6, 35.93], [-1.09, 4.12, 33.61], [-3.53, 5.57, 33.61], [-2.9, 1.15, 31.44], [-2.78, 4.21, 31.22], [-3.18, 2.55, 40.45], [-5.61, 4.0, 40.55], [-4.93, 5.54, 38.2], [-4.91, 2.57, 38.22], [-4.21, 4.09, 35.93], [-4.21, 1.11, 35.93], [-3.47, 2.65, 33.7], [-5.95, 4.16, 33.67], [-5.25, 5.57, 31.18], [-5.22, 2.76, 31.63]], "relaxed_positions_A": [[-4.84, 4.15, 7.45], [-6.45, 5.86, 8.68], [-4.84, 1.9, 9.4], [-6.45, 4.85, 10.98], [-4.84, 2.96, 11.88], [-6.45, 1.08, 12.83], [-4.84, 4.05, 14.29], [-6.45, 0.0, 15.24], [-4.84, 1.9, 16.19], [-6.45, 4.87, 17.64], [-4.84, 2.98, 18.59], [-6.45, 1.08, 19.54], [-4.84, 4.05, 20.99], [-6.45, 0.0, 21.94], [-4.84, 1.9, 22.89], [-6.45, 4.87, 24.34], [-4.83, 2.99, 25.35], [-6.46, 1.08, 26.28], [-4.84, 4.27, 27.88], [-6.75, 5.94, 28.92], [-4.81, 1.71, 29.28], [-1.62, 4.15, 7.45], [-3.23, 5.86, 8.68], [-1.61, 1.9, 9.4], [-3.23, 4.85, 10.98], [-1.62, 2.96, 11.88], [-3.23, 1.08, 12.83], [-1.61, 4.05, 14.29], [-3.23, 0.0, 15.24], [-1.61, 1.9, 16.19], [-3.23, 4.87, 17.64], [-1.61, 2.98, 18.59], [-3.23, 1.08, 19.54], [-1.61, 4.05, 20.99], [-3.23, 0.0, 21.94], [-1.61, 1.9, 22.89], [-3.23, 4.87, 24.34], [-1.63, 2.98, 25.27], [-3.21, 1.07, 26.29], [-1.57, 4.16, 27.57], [-2.94, 5.85, 28.93], [-1.55, 2.04, 29.29], [-8.07, 4.15, 7.45], [-0.0, 5.86, 8.68], [-8.07, 1.9, 9.4], [-0.0, 4.85, 10.98], [-8.07, 2.96, 11.88], [0.0, 1.08, 12.83], [-8.06, 4.05, 14.29], [0.0, 0.0, 15.24], [-8.06, 1.9, 16.19], [0.0, 4.87, 17.64], [-8.06, 2.98, 18.59], [0.0, 1.08, 19.54], [-8.06, 4.05, 20.99], [0.0, 0.0, 21.94], [-8.06, 1.9, 22.89], [0.0, 4.87, 24.34], [-8.04, 2.98, 25.27], [-0.0, 1.09, 26.2], [-8.07, 4.21, 27.55], [-9.64, 0.02, 28.63], [-8.21, 2.12, 29.32], [-5.62, 1.07, 40.49], [-8.06, 2.52, 40.6], [-7.37, 4.07, 38.24], [-7.36, 1.1, 38.26], [-6.65, 2.61, 35.97], [-6.65, 5.59, 35.97], [-5.89, 1.14, 33.72], [-8.3, 2.69, 33.7], [-7.69, 4.26, 31.11], [-7.5, 1.08, 31.58], [-8.04, 5.54, 40.49], [-0.8, 1.03, 40.6], [-0.11, 2.58, 38.24], [-0.1, 5.56, 38.26], [-9.07, 1.12, 35.97], [-9.07, 4.1, 35.97], [-8.4, 5.64, 33.62], [-1.13, 1.15, 33.69], [-0.32, 2.64, 31.6], [-0.42, 5.59, 31.22], [-0.78, 4.05, 40.49], [-3.22, 5.5, 40.6], [-2.53, 1.09, 38.24], [-2.52, 4.07, 38.26], [-1.81, 5.59, 35.97], [-1.81, 2.61, 35.97], [-1.14, 4.19, 33.63], [-3.55, 5.6, 33.65], [-2.91, 1.17, 31.47], [-2.81, 4.23, 31.24], [-3.2, 2.56, 40.49], [-5.64, 4.01, 40.6], [-4.95, 5.55, 38.24], [-4.94, 2.58, 38.26], [-4.23, 4.1, 35.97], [-4.23, 1.12, 35.97], [-3.49, 2.67, 33.74], [-5.98, 4.18, 33.7], [-5.27, 5.6, 31.18], [-5.24, 2.78, 31.64]], "largest_force_eV_per_A": 0.031}, "notes_on_the_results": {"warnings": ["Alone, the slab of OsSb₂ has states deep in its gap, as a face that isn't fully reconstructed does. Its bare levels, the dipole and the work may therefore be far from a real surface's, and so may the line-up where the crystals hardly bond.", "The Fermi level has reached r²SCAN's own conduction band, whose carriers hold it back, so the barriers are less sure. The edges are read just behind the relaxed atoms.", "A negative barrier's size isn't reliable, since the edges were corrected after the charge had settled, and the k-mesh misses the band's extremum. It means that there is little or no barrier, and that the other is about the gap."]}, "run_times": ["structure search with the learned potential PET-MAD and D3 (103 atoms): 209 s on 16 vCPUs (AMD EPYC).", "r²SCAN+rVV10 potentials and edges of a bulk crystal in our DFT code (6 atoms): 4 s on 16 vCPUs (AMD EPYC).", "HSE06 band edges of a bulk crystal in our DFT code (6 atoms): 11 s on 16 vCPUs (AMD EPYC).", "r²SCAN+rVV10 relaxation of a slab in our DFT code, 3 runs (40 to 103 atoms): 45 to 568 s each on 16 vCPUs (Intel Xeon).", "r²SCAN+rVV10 single point of a slab in our DFT code, 3 runs (40 to 103 atoms): 63 to 318 s each on 16 vCPUs (Intel Xeon)."]}